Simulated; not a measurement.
{"material": "F-43m AlSb(110) on R3m GeTe(11-20)", "family": "junctions of semiconductors and insulators", "design": {"substrate": "GeTe", "film": "AlSb", "fit": 1}, "method": "One abrupt interface between two stoichiometric slabs in vacuum, at 0 K, with the film strained to the substrate. Indices are on the axes of each space group's standard setting. Each crystal was relaxed beforehand in r²SCAN+rVV10 in VASP. The learned potential PET-MAD ranked its faces and endings, and with D3 chose the arrangement, and but for magnetic metals and some other magnets set the film's thinning and inner displacements and each slab's far face, which DFT holds as they are. r²SCAN+rVV10 in our DFT code (PAW, 480 eV, dipole correction) relaxed up to 6 Å on each side of the interface, and the same atoms of each slab alone, for up to three pairs of endings. The values are those of the pair with the highest work of separation less the cost of its two cuts, which is the potential's less what the bare slabs gain in DFT. Band edges are those of the unstrained bulk crystals in HSE06, plus any spin–orbit shift, lined up by the atoms' potentials in each slab's middle, and followed to the interface along any field there. The spin–orbit shifts of GeTe are HSE06's own, on that build. They're how far the whole zone's edges move, against the mean potential, when the coupling is turned on. The spin–orbit shifts of AlSb are from r²SCAN in VASP.", "check_against_measurements": {"summary": "The valence offsets were compared with published measurements on 103 pairs, whatever face was measured, and the conduction offsets on 40, many of them derived from measured gaps. They were 0.91 and 0.93 eV off (root mean square). Half of the valence offsets were within 0.38 eV, but 19 missed by over 1 eV, and the worst by 3.9 eV. Sorted afterwards, those with a face that is said to be made neutral by a partly filled plane, or with a warning of a field, did no better than predicting no change, and those with a gap of over 6 eV were about 1.2 eV off. The work and the dipole are unchecked. About a fifth of the library was added after this comparison: most of its magnets, ordered alloys and semimetals, every crystal of over 24 atoms, and those with Pr, Nd or a noble gas.", "properties": {"valence offset": {"bar": "missed, with a mean error in a change of 0.92 eV, against a bar of 0.35 and 1.76 for predicting no change", "least_change_taken_as_resolved": "0.95 eV"}, "conduction offset": {"bar": "missed, with a mean error in a change of 0.70 eV, against a bar of 0.35 and 1.42 for predicting no change", "least_change_taken_as_resolved": "0.95 eV"}}}, "known_limit": "Our DFT code often warns that a k-mesh, which is shifted off Γ, lacks the crystal's symmetry. For 107 bulk crystals with that warning, the HSE06 gaps were within 0.1 eV of VASP's. Its effect on the slabs is untested.", "warnings": ["Nothing tests how far the two crystals would react in time, or whether this interface could be grown. Other faces, endings or oxygen contents can give very different values."], "caution": "Some of these results are doubtful; see the notes after them.", "substrate": {"formula": "GeTe", "space_group": "R3m", "lattice_lengths_A": [4.177, 4.177, 10.751], "face": "(11-20)", "cells_in_the_ending": 1, "outer_planes_before_relaxing": "GeTe, GeTe at 2.1 Å", "on_the_relaxed_bare_face": "each element's outermost atom lies at a depth of 0.0 Å for Te and 0.2 Å for Ge", "hse06_gap_eV": 0.6, "r2scan_rvv10_gap_without_spin_orbit_coupling_eV": 0.55, "spin_orbit_coupling_included": true, "bare_ionisation_energy_eV": 4.68, "bare_electron_affinity_eV": 4.08}, "film": {"formula": "AlSb", "space_group": "F-43m", "lattice_lengths_A": [6.165, 6.165, 6.165], "face": "(110)", "cells_in_the_ending": 1, "outer_planes_before_relaxing": "AlSb, AlSb at 2.2 Å", "on_the_relaxed_bare_face": "each element's outermost atom lies at a depth of 0.0 Å for Sb and 0.8 Å for Al", "note": "The lattice lengths are the unstrained crystal's, and the bare levels the strained film's.", "hse06_gap_eV": 1.55, "r2scan_rvv10_gap_without_spin_orbit_coupling_eV": 1.45, "spin_orbit_coupling_included": true, "bare_ionisation_energy_eV": 5.0, "bare_electron_affinity_eV": 3.45}, "fit": "1 cell of AlSb(110) on 1 of GeTe(11-20), with [1-10] along [1-10-1], in 25.9 Å² and 44 atoms; the film is strained by +0.7% and −4.2% in the plane and +1.5% along its normal", "values": {"valence_offset_eV": -0.38, "conduction_offset_eV": 0.57, "work_of_separation_J_per_m2": 0.98, "shortest_distance_across_A": 2.67, "interface_dipole_eV": -0.06, "alignment": "straddling (type I), with the lower conduction edge in GeTe and the higher valence edge in GeTe"}, "standard_errors": {}, "definitions": {"valence_offset_eV": "The film's valence edge less the substrate's.", "conduction_offset_eV": "The film's conduction edge less the substrate's.", "work_of_separation_J_per_m2": "The energy to part the interface into two relaxed slabs, with the film still strained.", "shortest_distance_across_A": "The shortest distance between an atom of the substrate and one of the film.", "interface_dipole_eV": "How far joining raises the film's levels against the substrate's, from where a common vacuum level puts them."}, "search": ["the learned potential PET-MAD, with D3's dispersion, relaxed 32 placings, and has a work of separation of 0.98 J/m² for this one", "GeTe ends, before relaxing and in one cell of its face, in GeTe, GeTe at 2.1 Å", "AlSb ends, before relaxing and in one cell of its face, in AlSb, AlSb at 2.2 Å"], "other_endings": [], "bonding": "shortest distance across 2.67 Å (Al–Te, the film's atom first); contacts within 1.17 times their covalent radii and 0.7 Å of both atoms' shortest: Al–Te 3.9 per nm² at 2.67 Å, Sb–Ge 3.9 per nm² at 2.82 Å", "structure": {"cell_A": [[4.32, 0.0, 0.0], [0.281, 6.002, 0.0], [0.0, 0.0, 60.48]], "symbols": "Ge Te Ge Te Ge Te Ge Te Ge Te Ge Te Ge Te Ge Te Ge Te Ge Te Ge Te Al Sb Al Sb Al Sb Al Sb Al Sb Al Sb Al Sb Al Sb Al Sb Al Sb Al Sb", "substrate_atoms": 22, "positions_from_the_learned_potential_A": [[4.02, 0.07, 7.71], [4.1, 2.76, 7.44], [2.08, 2.94, 9.32], [2.08, 5.78, 9.51], [4.23, 0.08, 11.78], [4.14, 2.79, 11.7], [2.28, 2.99, 13.77], [2.13, 5.79, 13.77], [4.58, 5.99, 15.86], [4.15, 2.79, 15.86], [2.28, 2.99, 17.94], [2.13, 5.79, 17.94], [4.58, 5.99, 20.03], [4.15, 2.79, 20.03], [2.28, 2.99, 22.12], [2.13, 5.79, 22.12], [4.57, 5.99, 24.21], [4.15, 2.8, 24.24], [2.17, 2.98, 26.37], [2.12, 5.79, 26.31], [4.58, 5.99, 28.36], [4.17, 2.72, 28.37], [3.8, 4.32, 52.22], [1.65, 5.57, 53.04], [1.52, 0.79, 50.66], [3.7, 2.33, 50.51], [3.82, 3.84, 48.32], [1.68, 5.37, 48.38], [1.51, 0.82, 46.14], [3.7, 2.34, 46.14], [3.81, 3.82, 43.93], [1.68, 5.34, 43.93], [1.51, 0.82, 41.72], [3.7, 2.34, 41.72], [3.81, 3.82, 39.51], [1.68, 5.34, 39.51], [1.51, 0.82, 37.29], [3.7, 2.34, 37.29], [3.82, 3.83, 35.1], [1.69, 5.35, 35.08], [1.49, 0.82, 32.87], [3.67, 2.32, 32.92], [3.92, 3.86, 30.79], [1.77, 5.41, 30.64]], "relaxed_positions_A": [[4.02, 0.07, 7.71], [4.1, 2.76, 7.44], [2.08, 2.94, 9.32], [2.08, 5.78, 9.51], [4.23, 0.08, 11.78], [4.14, 2.79, 11.7], [2.28, 2.99, 13.77], [2.13, 5.79, 13.77], [4.58, 5.99, 15.86], [4.15, 2.79, 15.86], [2.28, 2.99, 17.94], [2.13, 5.79, 17.94], [4.58, 5.99, 20.03], [4.15, 2.79, 20.03], [2.28, 2.99, 22.12], [2.13, 5.79, 22.12], [4.56, 6.0, 24.19], [4.15, 2.8, 24.23], [2.19, 2.98, 26.32], [2.12, 5.79, 26.31], [4.55, 5.97, 28.32], [4.16, 2.72, 28.37], [3.8, 4.32, 52.24], [1.66, 5.56, 53.06], [1.53, 0.78, 50.68], [3.71, 2.33, 50.52], [3.83, 3.84, 48.34], [1.69, 5.37, 48.39], [1.52, 0.81, 46.16], [3.71, 2.34, 46.16], [3.82, 3.81, 43.94], [1.69, 5.34, 43.94], [1.52, 0.81, 41.73], [3.71, 2.34, 41.73], [3.82, 3.81, 39.52], [1.69, 5.34, 39.52], [1.52, 0.81, 37.31], [3.71, 2.34, 37.31], [3.83, 3.82, 35.11], [1.69, 5.34, 35.1], [1.51, 0.81, 32.88], [3.69, 2.33, 32.91], [3.91, 3.86, 30.77], [1.77, 5.42, 30.62]], "largest_force_eV_per_A": 0.029}, "notes_on_the_results": {"warnings": ["The comparison with measurements had no search of the whole zone, and took every spin–orbit shift from r²SCAN, so it doesn't test how the edges of GeTe are found here."]}, "run_times": ["structure search with the learned potential PET-MAD and D3 (44 atoms): 111 s on 16 vCPUs (AMD EPYC).", "r²SCAN+rVV10 potentials and edges of a bulk crystal in our DFT code, 2 runs (2 atoms): 8 to 11 s each on 16 vCPUs (AMD EPYC).", "HSE06 band edges of a bulk crystal in our DFT code, 2 runs (2 atoms): 11 to 15 s each on 16 vCPUs (AMD EPYC).", "r²SCAN+rVV10 relaxation of a slab in our DFT code, 3 runs (22 to 44 atoms): 26 to 72 s each on 16 vCPUs (AMD EPYC).", "r²SCAN+rVV10 single point of a slab in our DFT code, 3 runs (22 to 44 atoms): 11 to 97 s each on 16 vCPUs (AMD EPYC, Intel Xeon).", "HSE06 band edges of GeTe, at listed points and over the zone, in our DFT code (2 atoms): 11 s on 16 vCPUs (AMD EPYC).", "HSE06 band edges of GeTe over the zone, without and with spin–orbit coupling, each started from r²SCAN, in our DFT code (2 atoms): 110 s on 16 vCPUs (Intel Xeon).", "HSE06 band edges of AlSb, at listed points and over the zone, in our DFT code (2 atoms): 10 s on 16 vCPUs (AMD EPYC)."]}